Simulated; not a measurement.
{"formula": "La5Cu4GaAl15", "space_group": "I4mm", "property": "plasma frequency and Fermi velocity", "method": {"name": "r²SCAN", "program": "The DFT code and BoltzTraP2 26.3.1", "known_error": "In our tests on 28 metals, its plasma frequencies missed the measured ones by 13% in the median and were mostly too high, most of all in the magnets Fe and FeSn, at 1.7 and 2.6 times the measured."}, "notes": ["BoltzTraP2 interpolated the bands from 794 irreducible k-points. The sums over the Fermi surface are at 300 K, without spin–orbit coupling. The plasma frequency is Drude's, unscreened. All electrons are taken to have one mean free path λ, which isn't calculated. Correlations that make electrons heavier are left out."], "values": {"plasma_frequency_eV": 3.16, "rms_fermi_velocity_1e5_m_per_s": 6.1, "resistivity_times_mean_free_path_1e-16_ohm_m2": 32.8, "lowest_plasma_frequency_eV": 1.81, "highest_plasma_frequency_eV": 3.65, "resistivity_times_mean_free_path_along_best_axis_1e-16_ohm_m2": 24.8, "resistivity_times_mean_free_path_along_worst_axis_1e-16_ohm_m2": 92.7}, "structure": {"cell": {"a": 4.295, "c": 53.622}, "sites": [["La", "2a", 0, 0, 0], ["La", "2a", 0, 0, 0.1977], ["La", "2a", 0, 0, 0.3982], ["La", "2a", 0, 0, 0.5985], ["La", "2a", 0, 0, 0.797], ["Cu", "2a", 0, 0, 0.1251], ["Cu", "2a", 0, 0, 0.3233], ["Cu", "2a", 0, 0, 0.5255], ["Cu", "2a", 0, 0, 0.7242], ["Ga", "2a", 0, 0, 0.9225], ["Al", "2a", 0, 0, 0.0799], ["Al", "2a", 0, 0, 0.278], ["Al", "2a", 0, 0, 0.4804], ["Al", "2a", 0, 0, 0.679], ["Al", "2a", 0, 0, 0.8757], ["Al", "4b", 0, 0.5, 0.0488], ["Al", "4b", 0, 0.5, 0.148], ["Al", "4b", 0, 0.5, 0.247], ["Al", "4b", 0, 0.5, 0.3463], ["Al", "4b", 0, 0.5, 0.4502]], "relaxed_in": "r²SCAN", "starting_structure": "a guess, made by putting other elements into another crystal's structure, and relaxing or resizing it with learned potentials"}, "ground_state": {"method": "r²SCAN", "program": "dft", "energy_above_hull_meV_per_atom": 0, "magnetic_order": "none"}, "notes_on_the_results": {"notes": ["The plasma frequency is 3.65 eV in the ab plane and 1.81 along c, with a root mean square of 3.16. On their own k-mesh, these sums have 0.20 states per eV and atom at the Fermi level.", "The resistivity times λ is 24.8 × 10⁻¹⁶ Ω m² in the ab plane and 92.7 along c, with a harmonic mean of 32.8."]}, "run_times": {"this_property": ["r²SCAN single point with band energies, 9 runs (25 atoms, 81 k-points): from 19 s (bands at 28 k-points) to 3.4 min (bands at 794 k-points) on 16 vCPUs (AMD EPYC), summing to 15 min.", "BoltzTraP2, band interpolation and Boltzmann transport, 5 runs (25 atoms, 10 bands): from 3 s (132 irreducible k-points) to 10 s (794 irreducible k-points) on 4 vCPUs (AMD EPYC), summing to 27 s.", "Together these used 4.1 vCPU-hours."]}}